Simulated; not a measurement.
{"formula": "InMo4S8", "space_group": "F-43m", "property": "lattice thermal conductivity", "of": {"temperature_K": 300}, "method": {"name": "harmonic phonons by finite displacements in r²SCAN", "program": "Our DFT code for the forces and phonopy 4.13 for the interpolation, with our own scripts for the force constants and sums", "known_error": "In our tests of r²SCAN, 11 of 136 crystals with a measured structure had an imaginary mode, and in 7 crystals whose lowest mode was at 20i to 73i cm⁻¹, VASP's lay within 9 cm⁻¹ of it."}, "notes": ["Its magnetic state has less symmetry than its space group, as has any distortion that comes with it, which can split modes, and where it makes two kinds of one named point, the softer is listed.", "The remaining notes are on the crystal's structure and ground state.", "r²SCAN can choose the wrong magnetic order, or give one to a crystal that really has none."], "caution": "Some of these results are doubtful; see the notes after them.", "values": {"conductivity_W_per_m_K": null}, "structure": {"cell": {"a": 9.938}, "sites": [["In", "4a", 0, 0, 0], ["Mo", "16e", 0.3988, 0.3988, 0.3988], ["S", "16e", 0.1407, 0.1407, 0.1407], ["S", "16e", 0.6313, 0.6313, 0.6313]], "relaxed_in": "r²SCAN", "starting_structure": "a guess, made by putting other elements into a known structure and scaling its cell"}, "ground_state": {"method": "r²SCAN", "program": "our DFT code", "energy_above_hull_meV_per_atom": 17, "magnetic_order": "ferromagnetic", "kind_of_order_is_decided_in_this_method": false}, "notes_on_the_results": {"notes": ["No conductivity was calculated, since the Boltzmann equation needs every phonon to be real.", "There are imaginary modes at 5 of the 5 wavevectors that were calculated. The lowest calculated mode is 159i cm⁻¹ at X. It has 65% of its kinetic energy on Mo and 35% on S. S moves furthest. So the crystal would distort at 0 K, unless zero-point motion prevents it. Heat can make such a structure stable, which harmonic phonons can't show.", "The remaining notes are on the crystal's structure and ground state.", "The magnetic order is undecided, since the lowest states are too close to rank with confidence.", "A distortion to a lower symmetry strains the crystal by up to 1.0% and shifts atoms by up to 0.04 Å, which is averaged out in the structure that is given.", "In r²SCAN, a gap as narrow as this crystal's is often half the real one, or less."]}, "run_times": {"this_property": ["Our DFT code, r²SCAN single point, 106 runs (spin-polarised): from 23 s (13 atoms, 6×6×6 k-mesh) to 1.9 min (26 atoms, 108 k-points) on 16 vCPUs, summing to 2.0 h.", "Our DFT code, PBEsol+U single point, 8 runs (13 atoms, spin-polarised): from 8 s to 33 s (both of those: 3×3×3 k-mesh, light settings) on 4 vCPUs (AMD EPYC), summing to 2.2 min.", "Our DFT code, PBEsol+U single point (13 atoms, 7×7×7 k-mesh, spin-polarised): 27 s on 16 vCPUs (AMD EPYC).", "Our DFT code, PBEsol+U search for the lowest filling of the orbitals, 2 runs (13 atoms, spin-polarised, light settings): 9 s (2×2×2 k-mesh) and 1.9 min (16 k-points) on 4 vCPUs (AMD EPYC).", "Our DFT code, PBEsol+U relaxation (13 atoms, 48 k-points, spin-polarised, 10 steps): 88 s on 4 vCPUs (AMD EPYC).", "Our DFT code, PBEsol+U relaxation (13 atoms, 144 k-points, spin-polarised, 2 steps): 21 s on 16 vCPUs (AMD EPYC).", "Our DFT code, PBEsol+U single point with band energies, 5 runs (13 atoms, 7×7×7 k-mesh, spin-polarised): from 18 s (bands at 19 k-points) to 53 s (bands at 155 k-points) on 16 vCPUs (AMD EPYC), summing to 2.3 min.", "phonopy, phonon spectrum and thermal properties from given force constants (13 atoms): 2 s on 4 vCPUs (AMD EPYC).", "phonopy, phonon density of states from given force constants (13 atoms): 2 s on 4 vCPUs (AMD EPYC).", "Together these used 33 vCPU-hours."]}}